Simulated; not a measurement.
{"property": "how strain changes a point defect's energies", "host": "zinc-blende AlAs", "formula": "AlAs", "defect": "vanadium on a site of Al", "symbol": "V_Al", "method": "Plane-wave PAW DFT, in a supercell of 256 sites with one k-point away from Γ, Gaussian smearing of 0.01 eV and no symmetry, at 0 K and without vibrations, dispersion or spin–orbit coupling. Each charge starts from its own lowest site, structure and spin, which a search of many sites, rebonded shapes and random moves had found in r²SCAN and HSE06, without strain. HSE06 relaxed the atoms to 0.005 eV/Å without strain, and to 0.01 at each strain of the series. DD-r²SCAN and r²SCAN each moved the atoms again, without strain. Each method has its own lattice and elastic constants, and its cutoff's middle is 390 eV in HSE06, 450 eV in DD-r²SCAN and 450 eV in r²SCAN. DD-r²SCAN is a dielectric-dependent global hybrid on r²SCAN, whose 12.1% of exact exchange is the inverse of r²SCAN's optical permittivity. G₀W₀ gives only the slope of the host's gap, on r²SCAN's orbitals and lattice and among 6×6×6 k-points. Each relaxed cell was searched for lower electronic states, with an open shell's net spin held. A strained one starts from the unstrained structure and magnetic order, so another form may come lower under strain. Dipoles come from the stress less the perfect supercell's, averaged over the defect's own symmetry. Charged formation energies have Kumagai and Oba's correction, with r²SCAN's static permittivity and its slope in the strain. Their dipoles take the band edge's own slope, in place of the program's estimated offset.", "known_error": "Against measurements, and as a share of their mean size, HSE06 missed the volumes of 12 dopants in Si, Ge, GaAs and diamond by 20% on average, the pressure shifts of 16 levels in Si, Ge, GaAs and InP by 19%, and the traceless dipoles of 6 defects in Si and diamond by 26%, with every clear sign right. Most of those levels' shifts are largely the band's own. No other host was checked, and so no oxide or nitride.", "definitions": "Strain and stress are positive in tension. The conventional cell's a lies along x and its b in the plane of x and y, and tensors are listed as xx, yy, zz, yz, xz and xy. The elastic dipole is minus the formation energy's slope in the strain, with the atoms' chemical potentials fixed. The relaxation volume is that energy's slope in the pressure, where 1 Å³ is 6.24 meV/GPa. It's the crystal's change of volume at a fixed number of sites. An atom's listed neighbours are only its nearest, and may leave out bonds that are over about a tenth longer. A charged defect's values depend on where its electrons go, and have the Fermi level tied to the valence band's top unless they name the conduction band. Where a strain splits either edge, dipoles and slopes take its mean, while the series takes the highest valence state and the lowest conduction one. Under biaxial strain the crystal is a film on the named plane with a free face, and under uniaxial stress a bar along the named direction with free sides, both by linear elasticity. Slopes are for the printed orientation under each equivalent plane or direction. The series takes at each sign the one that lowers the energy most, as if the defect could turn. Each charge is oriented and turned by itself, so the difference of two charges' printed slopes needn't be a level's.", "notes": [], "host_crystal": {"space_group": "F-43m", "a_b_c_Å": {"HSE06": [5.683, 5.683, 5.683], "DD-r²SCAN": [5.668, 5.668, 5.668], "r²SCAN": [5.679, 5.679, 5.679]}, "volume_per_atom_Å3": {"HSE06": 22.94, "DD-r²SCAN": 22.76, "r²SCAN": 22.89}, "bulk_modulus_GPa": {"HSE06": 76, "DD-r²SCAN": 78, "r²SCAN": 76}, "elastic_constants_in_HSE06_GPa": {"C11": 116, "C12": 55, "C44": 57}, "band_gap_eV": {"HSE06": 2.09, "DD-r²SCAN": 2.34, "r²SCAN": 1.81}, "gap_under_pressure_meV_per_GPa": {"HSE06": -21.4, "DD-r²SCAN": -18.2, "r²SCAN": -19.6, "G₀W₀": -13.2}, "dipole_to_add_per_unit_charge_for_the_conduction_band_in_HSE06_eV": [-1.6, -1.6, -1.6, 0.0, 0.0, 0.0]}, "states": [{"charge": 0, "net_spin_μB": 2, "structure_in_HSE06": {"point_group_within_0.04_Å": "-43m", "in_words": "One V has 4 As at 2.48 Å, and lies on a site of Al, which in the perfect crystal has 4 neighbours at a mean 2.46 Å. The largest moments, in μB, are 2.04 on V.", "nearest_atoms_Å": ["V 0.00 0.00 0.00", "As -1.43 1.43 1.43", "As -1.43 -1.43 -1.43", "As 1.43 1.43 -1.43", "As 1.43 -1.43 1.43"]}, "Bader_charges_and_volumes_in_HSE06": "V +1.29 e and 13.6 Å³; the perfect host's Al +2.07 e and 7.4 Å³; the perfect host's As -2.07 e and 38.5 Å³", "elastic_dipole_eV": {"HSE06": [1.2, 1.2, 1.2, 0.0, 0.0, 0.0], "DD-r²SCAN": [1.3, 1.3, 1.3, 0.0, 0.0, 0.0], "r²SCAN": [1.0, 1.0, 1.0, 0.0, 0.0, 0.0]}, "relaxation_volume_Å3": {"HSE06": 2.5, "DD-r²SCAN": 2.6, "r²SCAN": 2.1}, "slopes_of_the_formation_energy": {"meV_per_%_of_biaxial_strain": {"(0 0 1), (0 1 0), (1 0 0)": {"HSE06": -12, "DD-r²SCAN": -13, "r²SCAN": -11}}, "meV_per_%_of_strain_under_uniaxial_stress": {"[1 1 0], [1 -1 0], [1 0 -1], [0 1 1], [0 1 -1], [1 0 1]": {"HSE06": -6, "DD-r²SCAN": -7, "r²SCAN": -5}}}}, {"charge": -1, "net_spin_μB": 3, "structure_in_HSE06": {"point_group_within_0.04_Å": "3m", "in_words": "One V has 4 As at 2.53 to 2.54 Å, and lies 0.15 Å from a site of Al, which in the perfect crystal has 4 neighbours at a mean 2.46 Å. The largest moments, in μB, are 2.64 on V.", "nearest_atoms_Å": ["V 0.00 0.00 0.00", "As 1.46 1.46 -1.46", "As -1.53 -1.53 -1.32", "As 1.32 -1.53 1.53", "As -1.53 1.32 1.53"]}, "Bader_charges_and_volumes_in_HSE06": "V +1.13 e and 15.2 Å³", "elastic_dipole_eV": {"HSE06": [2.9, 2.9, 2.9, -1.0, -1.0, 1.0], "DD-r²SCAN": [3.0, 3.0, 3.0, -1.0, -1.0, 1.0], "r²SCAN": [2.3, 2.3, 2.3, -1.1, -1.1, 1.1]}, "relaxation_volume_Å3": {"HSE06": 6.1, "DD-r²SCAN": 6.2, "r²SCAN": 4.9}, "relaxation_volume_with_the_Fermi_level_at_the_conduction_band_Å3": {"HSE06": 9.5, "DD-r²SCAN": 9.1, "r²SCAN": 8.1}, "slopes_of_the_formation_energy": {"meV_per_%_of_biaxial_strain": {"(0 0 1), (0 1 0), (1 0 0)": {"HSE06": -30, "DD-r²SCAN": -32, "r²SCAN": -24}}, "meV_per_%_of_strain_under_uniaxial_stress": {"[1 1 0], [1 0 -1], [0 1 -1]": {"HSE06": -25, "DD-r²SCAN": -26, "r²SCAN": -23}, "[1 -1 0], [0 1 1], [1 0 1]": {"HSE06": -4, "DD-r²SCAN": -5, "r²SCAN": -1}}}}], "levels": [{"transition": "(0/-1)", "above_the_valence_band_eV": {"HSE06": 1.65, "DD-r²SCAN": 1.78, "r²SCAN": 1.62}, "growth_of_its_distance_from_the_valence_band_meV_per_GPa": {"HSE06": 22, "DD-r²SCAN": 23, "r²SCAN": 18}, "growth_of_its_distance_from_the_conduction_band_meV_per_GPa": {"HSE06": -44, "DD-r²SCAN": -41, "r²SCAN": -37}}], "agreement_of_the_methods": "Each of the defect's volumes and slopes has 3 methods. Of the 8 that aren't close to zero, they agree on every sign, and their range is a median 19% of the largest size. They agree on the order of the charges' volumes.", "series_in_HSE06": {"hydrostatic_pressure": {"volume_change_%": [-1.5, 0.0, 1.5], "pressure_GPa": [1.17, 0.0, -1.1], "band_gap_eV": [2.066, 2.091, 2.114], "charge_0": {"change_in_formation_energy_meV": [18, 0, -18], "mean_distance_from_V_to_its_4_nearest_As_Å": [2.471, 2.483, 2.496]}, "charge_-1": {"change_in_formation_energy_meV": [42, 0, -44], "mean_distance_from_V_to_its_4_nearest_As_Å": [2.521, 2.535, 2.549]}, "(0/-1)_above_the_valence_band_eV": [1.678, 1.654, 1.627]}, "biaxial_strain_on_(0 0 1)_unless_another_is_named": {"strain_%": [-2.0, -1.0, 0.0, 1.0, 2.0], "stress_GPa": [-2.53, -1.23, 0.0, 1.15, 2.24], "volume_change_per_unit_strain": 1.05, "band_gap_eV": [1.918, 2.006, 2.091, 1.98, 1.877], "rise_of_the_valence_top_beyond_its_mean_slope_meV": [76, 36, 0, 65, 129], "what_spin–orbit_coupling_would_add_to_that_rise_meV": [1, 0, 0, -27, -43], "charge_0": {"change_in_formation_energy_meV": [14, 10, 0, -15, -33], "mean_distance_from_V_to_its_4_nearest_As_Å": [2.467, 2.475, 2.483, 2.492, 2.501]}, "charge_-1": {"change_in_formation_energy_meV": [-48, -14, 0, -110, -232], "mean_distance_from_V_to_its_4_nearest_As_Å": [2.514, 2.525, 2.535, 2.543, 2.553]}, "(0/-1)_above_the_valence_band_eV": [1.591, 1.629, 1.654, 1.558, 1.455]}, "uniaxial_stress_along_[1 1 0]_unless_another_is_named": {"strain_%": [-1.0, 0.0, 1.0], "stress_GPa": [-1.19, 0.0, 1.14], "volume_change_per_unit_strain": 0.51, "band_gap_eV": [2.005, 2.091, 2.03], "rise_of_the_valence_top_beyond_its_mean_slope_meV": [62, 0, 31], "what_spin–orbit_coupling_would_add_to_that_rise_meV": [-25, 0, -3], "charge_0": {"change_in_formation_energy_meV": [5, 0, -8], "mean_distance_from_V_to_its_4_nearest_As_Å": [2.479, 2.483, 2.488]}, "charge_-1": {"direction": ["[1 -1 0]", null, "[1 1 0]"], "change_in_formation_energy_meV": [-59, 0, -68], "mean_distance_from_V_to_its_4_nearest_As_Å": [2.53, 2.535, 2.538]}, "(0/-1)_above_the_valence_band_eV": [1.59, 1.654, 1.593]}}, "run_times": ["HSE06 relaxation and search for lower states of the perfect supercell, in the DFT code (256 atoms): 62 s on one H200.", "HSE06 relaxation and search for lower states, in the DFT code, 2 runs (256 atoms): 88 to 126 s each on one H100.", "HSE06 relaxations and searches for lower states under strain of the perfect supercell, in the DFT code, 3 runs (256 atoms): 112 to 215 s each on one H200.", "HSE06 relaxations and searches for lower states under strain of the perfect supercell, in the DFT code (256 atoms): 128 s on one H100.", "HSE06 relaxations and searches for lower states under strain, in the DFT code, 2 runs (256 atoms): 507 to 998 s each on one H100.", "DD-r²SCAN relaxation and search for lower states of the perfect supercell, in the DFT code (256 atoms): 93 s on one H100.", "DD-r²SCAN relaxation and search for lower states, in the DFT code, 2 runs (256 atoms): 93 to 139 s each on one H100.", "r²SCAN relaxation and search for lower states of the perfect supercell, in the DFT code (256 atoms): 180 s on 32 vCPUs (AMD EPYC).", "r²SCAN relaxation and search for lower states, in the DFT code, 2 runs (256 atoms): 479 to 865 s each on 32 vCPUs (AMD EPYC 9755)."]}